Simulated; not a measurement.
{"formula": "Ag3AsO4", "space_group": "C2/c", "property": "effective masses", "method": {"name": "r²SCAN without spin–orbit coupling or phonons, as the bare bands' conductivity masses, averaged over each edge's carriers at 300 K", "program": "The DFT code and BoltzTraP2 26.3.1"}, "notes": ["A carrier's mass is the harmonic mean over directions.", "The distance to the next band is the least at one k-point, among the states within 0.1 eV of the edge.", "Coordinates of k are in the reciprocal axes of the conventional cell.", "The remaining notes are on the crystal's structure and ground state.", "r²SCAN puts Cu's and Ag's filled d levels too high, so such a compound's gap is typically 0.8 to 1.5 eV too narrow, and can close."], "caution": "Some of these results are doubtful; see the notes after them.", "structure": {"cell": {"a": 10.14, "b": 4.985, "c": 10.296, "beta": 115.47}, "sites": [["Ag", "4a", 0, 0, 0], ["Ag", "8f", 0.2348, 0.4473, 0.0924], ["As", "4e", 0, 0.5202, 0.25], ["O", "8f", 0.0897, 0.3252, 0.3973], ["O", "8f", 0.1214, 0.2841, 0.7195]], "relaxed_in": "r²SCAN", "starting_structure": "a guess, made by putting other elements into another crystal's structure, and relaxing or resizing it with learned potentials"}, "values": {"electron_mass_mₑ": 0.5, "electron_masses_by_direction_mₑ": {"at 10° from the normal to the ab plane": 0.31, "along b": 0.57, "at 10° from a": 0.98}, "electron_density_of_states_mass_mₑ": 0.56, "effective_density_of_conduction_states_at_300_K_per_cm3": 1.1e+19, "conduction_bottom_at": "Γ", "distance_to_the_next_conduction_band_eV": 2.19, "hole_mass_mₑ": 2.0, "hole_masses_by_direction_mₑ": {"at 11° from the normal to the ab plane": 1.4, "along b": 2.2, "at 11° from a": 3.0}, "hole_density_of_states_mass_mₑ": 3.1, "effective_density_of_valence_states_at_300_K_per_cm3": 1.4e+20, "valence_top_at": "near k = (0, 0.59, 0)", "distance_to_the_next_valence_band_eV": 0.28}, "ground_state": {"method": "r²SCAN", "program": "dft", "energy_above_hull_meV_per_atom": 0, "magnetic_order": "none"}, "notes_on_the_results": {"notes": ["The gap of these bands, 0.37 eV, is well under HSE06's with spin–orbit coupling, 1.29, so their edges may be other states than the real ones, or have other shapes."], "on_the_method": {"known_error": "These bands' gap is far from HSE06's, which our tests don't cover, and a light band's mass can then be off by a factor of two or more."}}, "run_times": {"this_property": ["r²SCAN single point with band energies, 6 runs (16 atoms, 120 k-points): from 11 s (bands at 69 k-points) to 61 s (bands at 320 k-points) on 16 vCPUs, summing to 3.0 min.", "r²SCAN single point with band energies (16 atoms, 120 k-points, bands at 1 k-point): 16 s on 4 vCPUs (AMD EPYC).", "BoltzTraP2, band interpolation and Boltzmann transport (16 atoms, 3 bands, 655 irreducible k-points): 26 s on 4 vCPUs (AMD EPYC).", "Together these used 50 vCPU-minutes."]}}